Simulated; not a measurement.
{"reaction": "Ru(CH2CHCH2)2(cod) + AlCl3 → Ru(CH2CHCH2)(cod)Cl + Al(CH2CHCH2)Cl2", "what": "Exchange of ligands in the gas: CH2CHCH2 on Ru changes places with Cl on the Al of AlCl3.", "abbreviations": {"cod": "1,5-cyclooctadiene, C8H12", "CH2CHCH2": "allyl"}, "about": "One reaction of two uncharged molecules in the gas. The first is a precursor for atomic layer or chemical vapour deposition, a fragment of one or the product of its earlier exchanges, and the other a co-reactant, etchant, by-product or radical that it may meet. Such reactions run where doses overlap, and are only analogues of those on a surface. The reaction was listed by rule, so the same pair may react faster in another way, and its molecules may never have been made. Each is taken as a monomer, though some, such as BH3 and many of Al's, dimerise. Formulas show which atoms are joined, and no multiple bonds.", "method": {"program": "PySCF 2.15.1, in Gaussian basis sets with density fitting. Elements beyond Kr have scalar-relativistic core potentials, and lighter ones no relativity.", "search": "The learned potential OrbMol-v2 searched each molecule's shapes, conformers and spins. It sought the path from random guesses with the bonds half made, and by drawing the free molecules together, and followed each saddle down on both sides. Isomers of one complex are taken to interconvert freely.", "structures": "The lowest few forms of each molecule and the lowest path's saddles were relaxed in ωB97X-D3(BJ), in def2-TZVP with def2-SVP on C and H. So were that path's intermediates, and the reactants' complex and the deepest one where the potential binds them by over 34 kJ/mol, in one whole spin. That functional also gave the harmonic vibrations (by finite differences), the dipoles, the Mayer bond orders and the Hirshfeld charges, whose free atoms are spherical, spin-restricted Hartree–Fock ones.", "energies": "Single points on those structures in def2-TZVPD, with no counterpoise correction. ωB97M-V is the main method, and each molecule has the spin that is lowest in it. Open shells are unrestricted, and so is a singlet saddle, pair's complex or molecule with a partly filled d shell, where ωB97X-D3(BJ) finds that lower. Those states were tested for stability only in that functional, from which the others start. The d⁰ molecules of Cr, Ru and Os were tested too, unless a doubt says otherwise, but are taken as open shells only where all four functionals prefer that by 8 kJ/mol or more, since exact exchange favours it. Other singlet molecules are restricted and untested. r²SCAN has no exact exchange, and usually puts barriers too low. Spin–orbit coupling is left out, but for the levels of free O, OH and halogen atoms, which are from separate first-order PBE0 runs in our DFT code.", "thermal_terms": "Ideal gases at 1 bar, of rigid rotors with unscaled harmonic vibrations, each in one conformer. The entropy of modes under about 100 cm⁻¹ is damped by Grimme's formula. All the methods share these terms.", "rates": "Transition-state theory from the free reactants over each saddle, with Eckart's tunnelling. That is in series with their meeting, as hard spheres 5 Å across, and with the products' parting, by detailed balance with such a meeting (or for a single product, with its falling apart at kT/h). They're forward rates, in the limit of high pressure, with any complex in a steady state. An error of 10 kJ/mol changes one eightfold at 300 °C. The shared entropies' error can be tenfold too, and isn't in the spread."}, "known_errors": ["Against measurements on small molecules, ωB97M-V missed three of our five marks. Its reaction enthalpies are off by 7 kJ/mol on average (8%) in 27 cases with no transition metal, which passed, and by 20 (24%) in 14 with one, which missed. Its 16 rates of abstraction are off threefold on average, which passed. Its 12 other rates are off twentyfold, and their changes between like cases by 106%, which missed. The worst are its only two of transition metals: Ti(NMe2)4 with NH3 is ten million times too slow, for no known reason, and Fe(CO)4 with H2, which changes spin, 20,000 times too fast. Its 20 activation energies are off by 7 kJ/mol (42%), which missed. In that order CCSD(T), which lacks that Ti case, is off by 6%, 16%, elevenfold, eightfold and 21%. Four more cases have no calculated rate. Nearly all the rates are of silanes and germanes, and none is of Mo, W, Ru, Rh or Ir, nor of an exchange between centres, a silylation, an addition to an oxo or a transfer of O.", "In 47 random cases with a rate, most of them small, a separate search from other random starts gave one over ten times higher in 1 (2%), by 300,000 times, and over ten times lower in 2.", "DFT refines only the potential's lowest saddle for a stage, unless that fails. "], "molecules": {"Ru(CH2CHCH2)2(cod)": {"spin": "singlet", "reacting_bonds": ["Ru–C 2.17 Å, order 0.49; summed over that group's 3 donor atoms, 1.85"], "charges_e": ["Ru +0.40"], "dipole_D": 0.11, "symmetry_number": 2}, "AlCl3": {"spin": "singlet", "reacting_bonds": ["Al–Cl 2.07 Å, order 1.27"], "charges_e": ["Al +0.54"], "dipole_D": 0.0, "symmetry_number": 6}, "Ru(CH2CHCH2)(cod)Cl": {"spin": "singlet", "reacting_bonds": ["Ru–Cl 2.35 Å, order 0.82"], "charges_e": ["Ru +0.41"], "dipole_D": 5.25, "symmetry_number": 1}, "Al(CH2CHCH2)Cl2": {"spin": "singlet", "reacting_bonds": ["Al–C 1.94 Å, order 1.01; summed over that group's 3 donor atoms, 1.52"], "charges_e": ["Al +0.48"], "dipole_D": 2.8, "symmetry_number": 1}}, "reaction_enthalpy_at_298_K_kJ_mol": {"ωB97M-V": 126.9, "PW6B95-D3(BJ)": 118.8, "PBE0-D3(BJ)": 117.6, "r²SCAN-D4": 117.7, "range": "9.3 kJ/mol, 8% of their mean size", "signs": "agree"}, "of_which_zero_point_kJ_mol": -8.0, "reaction_entropy_at_298_K_J_mol_K": 61.5, "ωB97M-V_reaction_free_energy_at_1_bar_kJ_mol": {"100 °C": 104.5, "200 °C": 99.2, "300 °C": 94.0, "400 °C": 88.8}, "paths": [{"whole_spin": "singlet", "tries": 116, "path": "The lowest found. A lower one may exist.", "stages": [{"imaginary_mode_cm-1": "86i", "enthalpy_over_the_free_reactants_at_298_K_kJ_mol": {"ωB97M-V": 10.3, "PW6B95-D3(BJ)": 3.6, "PBE0-D3(BJ)": 3.8, "r²SCAN-D4": 5.6, "range": "6.7 kJ/mol, of values near zero", "signs": "agree"}, "of_which_zero_point_kJ_mol": 0.8, "entropy_at_298_K_J_mol_K": -171.1, "parting": ["Ru–C 2.36 Å, order 0.48; summed over that group's 3 donor atoms, 0.88", "Al–Cl 2.14 Å, order 0.98"], "forming": ["Ru–Cl 3.75 Å, order 0.05", "Al–C 2.05 Å, order 0.77; summed over that group's 3 donor atoms, 0.80"], "charge_on_the_first_reactants_atoms_e": 0.42, "structure_Å": "Ru 0.00 0.00 0.00; C -1.27 -1.92 0.53; H -0.66 -2.80 0.37; H -1.63 -1.73 1.54; C -1.98 -1.39 -0.54; H -2.77 -0.67 -0.31; C -1.83 -1.76 -1.93; H -2.84 -1.78 -2.38; H -1.36 -2.75 -2.05; C 0.22 2.14 -0.39; H 0.45 2.40 -1.43; H 0.85 2.63 0.35; C -1.14 1.85 -0.09; H -1.85 1.79 -0.93; C -1.49 1.27 1.13; H -0.98 1.54 2.06; H -2.51 0.89 1.26; C 1.37 0.58 1.54; H 1.00 1.47 2.04; C 0.75 -0.64 1.90; H -0.04 -0.57 2.66; C 1.47 -1.97 1.85; H 2.23 -1.99 2.65; H 0.76 -2.76 2.10; C 2.12 -2.24 0.48; H 3.19 -1.99 0.50; H 2.07 -3.31 0.25; C 1.45 -1.47 -0.66; H 0.98 -2.08 -1.43; C 1.86 -0.19 -1.07; H 1.64 0.08 -2.11; C 2.98 0.60 -0.43; H 3.95 0.16 -0.71; H 2.96 1.62 -0.85; C 2.83 0.67 1.09; H 3.40 -0.12 1.59; H 3.25 1.62 1.47; Al -1.10 -0.85 -3.61; Cl -2.55 -1.32 -5.10; Cl -0.92 1.27 -3.40; Cl 0.79 -1.72 -4.10"}, {"no_barrier": "On the potential the free products can fall together into an intermediate with both the old and the new bonds with no barrier. ωB97X-D3(BJ) single points at 16 places on that approach, from +11 to -195 kJ/mol over those molecules in their lowest spins, show none over 4 kJ/mol, though one between two of them wouldn't show, and that functional and basis tend to bind more than ωB97M-V does."}], "lowest_complexes_found": [{"what": "an intermediate with both the old and the new bonds", "enthalpy_over_the_free_reactants_at_298_K_kJ_mol": {"ωB97M-V": -63.8, "PW6B95-D3(BJ)": -62.6, "PBE0-D3(BJ)": -58.5, "r²SCAN-D4": -47.1, "range": "16.7 kJ/mol, 29% of their mean size", "signs": "agree"}, "entropy_at_298_K_J_mol_K": -172.8, "parting": ["Ru–C 2.40 Å, order 0.49; summed over that group's 3 donor atoms, 0.83", "Al–Cl 2.25 Å, order 0.69"], "forming": ["Ru–Cl 2.47 Å, order 0.55", "Al–C 1.97 Å, order 0.96; summed over that group's 3 donor atoms, 1.00"], "charge_on_the_first_reactants_atoms_e": 0.29}, {"what": "the reactants' complex", "enthalpy_over_the_free_reactants_at_298_K_kJ_mol": {"ωB97M-V": -67.7, "PW6B95-D3(BJ)": -70.4, "PBE0-D3(BJ)": -73.0, "r²SCAN-D4": -67.1, "range": "5.9 kJ/mol, 8% of their mean size", "signs": "agree"}, "entropy_at_298_K_J_mol_K": -164.4, "parting": ["Ru–C 2.14 Å, order 0.51; summed over that group's 3 donor atoms, 1.64", "Al–Cl 2.11 Å, order 1.13"], "forming": ["Ru–Cl 4.86 Å, order 0.00", "Al–C 2.20 Å, order 0.46; summed over that group's 3 donor atoms, 0.59"], "charge_on_the_first_reactants_atoms_e": 0.33}]}], "rates": {"°C": [100, 200, 300, 400], "log10_rate_constant_cm3_per_molecule_and_s": {"ωB97M-V": [-24.3, -20.5, -18.1, -16.6], "PW6B95-D3(BJ)": [-23.1, -19.7, -17.4, -16.0], "PBE0-D3(BJ)": [-23.0, -19.5, -17.3, -16.0], "r²SCAN-D4": [-23.0, -19.5, -17.3, -16.0], "range": [1.3, 1.0, 0.8, 0.6]}, "ωB97M-V_log10_chance_per_collision": [-14.6, -11.0, -8.6, -7.1], "ωB97M-V_limited_at_300_°C_by": "the products' parting, so this is only a ceiling, and the need to line up can make the real rate far lower", "ωB97M-V_tunnelling_factor_at_the_highest_saddle": [1.0, 1.0, 1.0, 1.0]}, "run_times": ["search over shapes, conformers and spins, with the learned potential OrbMol-v2, 2 runs (30 to 37 atoms): 169 to 225 s each on 16 vCPUs (AMD EPYC).", "ωB97X-D3(BJ) relaxations and vibrations, and single points in four functionals, in PySCF, 2 runs (30 to 37 atoms): 7,027 to 7,292 s each on 16 vCPUs (AMD EPYC).", "search over shapes, conformers and spins, with the learned potential OrbMol-v2, 2 runs (4 to 11 atoms): 13 to 49 s each on 4 vCPUs (AMD EPYC, Intel Xeon).", "ωB97X-D3(BJ) relaxations and vibrations, and single points in four functionals, in PySCF (4 atoms): 68 s on 4 vCPUs (AMD EPYC).", "ωB97X-D3(BJ) relaxations and vibrations, and single points in four functionals, in PySCF (11 atoms): 300 s on 8 vCPUs (AMD EPYC).", "search for a reaction's path, with the learned potential OrbMol-v2 (41 atoms): 3,581 s on 16 vCPUs (AMD EPYC).", "ωB97X-D3(BJ) saddle search and vibrations, and single points in four functionals, in PySCF (41 atoms): 11,375 s on 32 vCPUs (Intel Xeon).", "ωB97X-D3(BJ) single points along a path, in PySCF (41 atoms): 2,608 s on 32 vCPUs (AMD EPYC).", "ωB97X-D3(BJ) relaxation of a complex, its vibrations, and single points in four functionals, in PySCF, 2 runs (41 atoms): 10,884 to 13,577 s each on 32 vCPUs (AMD EPYC, Intel Xeon)."]}